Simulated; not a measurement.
{"property": "nucleation of a metal on a surface: a small cluster, flat against heaped", "metal": "Bi", "atoms": 6, "substrate": "bare ZrN(100)", "series": ["Bi clusters on bare ZrN(100), by the number of atoms", "Clusters of 6 atoms on bare ZrN(100), by the metal", "Clusters of 6 Bi atoms, by the substrate"], "slab": "The slab was cut from the bulk crystal, with 4 atomic layers. The lowest 2 are held at the bulk's places. Its cell has 104 atoms. ", "method": "Plane-wave PAW DFT, with a dipole correction, a 3×3 k-mesh and 0.15 eV of Gaussian smearing, from which the energies are extrapolated to none. r²SCAN+rVV10 (cutoff 510 eV) chose the structures. RPBE (510 eV) and PBEsol (510 eV) relaxed those again wherever they give a value, with no wider search. All are on r²SCAN+rVV10's lattice. In the DFT code each final energy had a search for lower electronic states with collinear spins, which doesn't try every magnetic order. There is no spin–orbit, zero-point or thermal term, and no vibrations were calculated. The free atom is in each method's lowest state, which needn't be the real atom's.", "search": "The learned potentials PET-MAD-S v1.6.0 and PET-OMat-S v1.0.0 (with D3) and a third one relaxed 530 random, grown and altered starts, and any that split or came within 4.3 Å of its periodic image was dropped. r²SCAN+rVV10 at 450 eV on a 2×2 k-mesh shifted off Γ began to relax 22 of their low structures, and went on with 8, of which 2 had the full settings. A potential also chose some of the relaxations' steps, but every structure here ends on DFT's own forces (at most 0.06 eV/Å, or 0.08 in the other relaxed methods).", "definitions": "A cluster is heaped if an atom sits on top of others, or stands over 1.2 Å above one and clearly further from the slab, so an upright one counts. Any other is called flat, and can be tilted, puckered or even three-dimensional. Either may be a saddle. One under which a bond of the slab has parted counts apart, as reacted. Reactions, alloying and defects weren't searched for. But for their difference, the energies are of the lower of flat and heaped, and a positive binding is a gain.", "known_errors": "This method missed our own marks against measurements. In r²SCAN+rVV10, dimers' binding on metals had a median error of 47% (0.09 eV; always guessing the measured median gives 34%), too strong in 6 of 14, with the right sign in 10 of 11 changes over 0.1 eV. Lone atoms' binding, nearly all on metals, had a median error of 26% (0.53 eV; always guessing the measured median gives 15%), too strong in 21 of 26, with the right sign in 48 of 62 changes over 0.1 eV. Whether the flat cluster of six is the lower gave the observed wetting in 50 of 59 pairs, and wrongly said 'wets' in 9 and 'does not wet' in 0, while guessing that metals alone are wetted gets 50. No nitride, silica or passivated face was among these. A search of twice the effort from another seed, on 25 random pairs of this sort, ended over 0.1 eV lower for 8 of 129 structures and as much higher for 1 (by at most 1.2 eV, or 11% of that one's binding against free atoms). It found 6 forms that the first hadn't, and missed 3. With a denser mesh (and a metal one layer thicker) or a wider sheet, the binding per atom of 12 clusters of four against free atoms moved by at most 0.09 eV (2%). Heaped less flat moved by at most 0.11 eV (10% of its mean size), but for one case whose new search missed the lowest heap, by 2.0 eV.", "doubts": ["Some of these results are doubtful; see the notes after them."], "note": "Its flat form's atoms differ in height by 0.9 Å, so that form isn't a level layer.", "energies_eV": {"heaped less flat, for the whole cluster (positive if flat is lower)": {"r²SCAN+rVV10": 0.2, "RPBE": -0.28, "PBEsol": 0.16}, "binding per atom, against lone adatoms": {"r²SCAN+rVV10": -0.06, "RPBE": 0.12, "PBEsol": -0.03}, "binding of the last atom, against a lone adatom": {"r²SCAN+rVV10": -0.14, "RPBE": 0.04, "PBEsol": -0.2}, "binding per atom, against free atoms": {"r²SCAN+rVV10": 2.93, "RPBE": 2.3, "PBEsol": 3.06}, "binding against two clusters, of 4 and 2 atoms": {"r²SCAN+rVV10": -0.02, "RPBE": -0.16, "PBEsol": 0.31}, "binding against two clusters, of 3 and 3 atoms": {"r²SCAN+rVV10": 0.11, "RPBE": -0.24, "PBEsol": 0.18}}, "agreement_on_the_sign": {"heaped less flat, for the whole cluster (positive if flat is lower)": "the methods disagree", "binding per atom, against lone adatoms": "the methods disagree"}, "structures_in_r²SCAN+rVV10": {"surface_cell_ang": [[11.67, 0.0], [0.0, 11.67]], "flat": {"shape": "planar", "raised_atoms": 0, "distances_between_neighbours_ang": [3.0, 3.02, 3.03, 3.05, 3.52, 3.56], "each_atom's_nearest_in_the_slab_ang": ["Zr 3.18, Zr 3.25, N 3.55, N 3.55", "Zr 3.22", "Zr 3.16, Zr 3.31, N 3.45", "Zr 3.12, Zr 3.32, N 3.49", "N 2.32", "N 2.32"], "heights_over_the_clean_slab's_highest_atom_but_H_ang": [2.96, 3.03, 2.99, 2.93, 2.16, 2.16], "largest_move_of_a_slab_atom_but_H_ang": 0.64, "bader_charge_e": -2.1, "atoms'_Hirshfeld_moments_muB": [0.0, 0.0, 0.0, 0.0, 0.0, 0.0], "moment_of_the_cell_muB": 0.0, "work_function_eV": 3.99, "binding_within_the_cluster_lifted_off_and_frozen_eV": 6.95, "binding_of_that_frozen_cluster_to_the_slab_eV": 10.64, "distance_to_its_periodic_image_ang": 5.3, "atoms_from_its_middle_ang": ["Bi -2.76 0.65 0.25", "Bi 0.24 1.02 0.32", "Bi 0.59 -2.01 0.29", "Bi -2.41 -2.32 0.22", "Bi 0.33 4.47 -0.54", "Bi 4.01 -1.82 -0.54"], "nearest_slab_atoms_ang": ["N 0.36 4.41 -2.86", "N 3.95 -1.86 -2.87", "Zr -2.79 -3.21 -2.74", "Zr 1.67 -2.30 -2.67", "Zr 6.25 -1.40 -2.76", "Zr -3.66 1.28 -2.73", "Zr -0.10 6.72 -2.76", "Zr 3.53 0.43 -2.76", "Zr 0.79 2.12 -2.66", "Zr -1.94 3.99 -2.76", "Zr -1.01 -0.54 -2.20", "Zr 2.65 4.86 -2.77", "Zr 4.41 -4.14 -2.77"]}, "heaped": {"shape": "three-dimensional", "raised_atoms": 1, "distances_between_neighbours_ang": [2.96, 2.98, 2.98, 2.99, 3.0, 3.06, 3.4], "each_atom's_nearest_in_the_slab_ang": ["Zr 3.11, Zr 3.41, N 3.47", "Zr 3.16, Zr 3.32, N 3.58, N 3.59", "Zr 3.09, Zr 3.37, N 3.40", "N 4.76", "Zr 3.08, N 3.17, Zr 3.41", "N 2.83, Zr 3.07, Zr 3.18"], "heights_over_the_clean_slab's_highest_atom_but_H_ang": [2.95, 2.98, 2.92, 4.59, 2.86, 2.53], "largest_move_of_a_slab_atom_but_H_ang": 0.64, "bader_charge_e": -2.11, "atoms'_Hirshfeld_moments_muB": [0.0, 0.0, 0.0, 0.0, 0.0, 0.0], "moment_of_the_cell_muB": 0.0, "work_function_eV": 4.1, "binding_within_the_cluster_lifted_off_and_frozen_eV": 9.26, "binding_of_that_frozen_cluster_to_the_slab_eV": 8.14, "distance_to_its_periodic_image_ang": 5.6, "atoms_from_its_middle_ang": ["Bi -2.60 -1.56 -0.19", "Bi -2.84 1.43 -0.16", "Bi 0.01 2.30 -0.22", "Bi 1.50 0.30 1.45", "Bi 0.37 -1.82 -0.28", "Bi 3.55 -0.65 -0.61"], "nearest_slab_atoms_ang": ["N 4.02 -1.18 -3.34", "Zr 3.52 1.12 -3.13", "Zr 1.71 -1.54 -3.04", "Zr 0.80 2.87 -3.16", "Zr -2.78 -2.48 -3.15", "Zr -3.65 2.01 -3.16", "N -0.56 -2.04 -3.29", "Zr -1.02 0.19 -2.65", "N -1.43 2.45 -3.29"]}}, "lone_adatom": {"binding_against_the_free_atom_eV": {"r²SCAN+rVV10": 2.99, "RPBE": 2.18, "PBEsol": 3.09}, "in_r²SCAN+rVV10": {"each_atom's_nearest_in_the_slab_ang": ["N 2.30"], "heights_over_the_clean_slab's_highest_atom_but_H_ang": [2.14], "largest_move_of_a_slab_atom_but_H_ang": 0.16, "bader_charge_e": -0.51, "atoms'_Hirshfeld_moments_muB": [0.0], "moment_of_the_cell_muB": 0.0, "work_function_eV": 2.71}}, "free_atom's_unpaired_electrons": {"r²SCAN+rVV10": 3.0, "RPBE": 3.0, "PBEsol": 3.0}, "clean_slab_in_r²SCAN+rVV10": {"work_function_eV": 2.29}, "other_runs": "Those of the lone adatom, the clean slab and the other references are in this pair's record of two atoms, and each smaller cluster's in its own.", "notes_on_the_results": {"doubts": ["The program questioned the state or energy of the heaped cluster of 5 in r²SCAN+rVV10 (density_in_vacuum), the heaped cluster of 5 in RPBE (density_in_vacuum), the heaped cluster of 5 in PBEsol (density_in_vacuum), the heaped cluster in r²SCAN+rVV10 (density_in_vacuum), the heaped cluster in RPBE (density_in_vacuum) and the heaped cluster in PBEsol (density_in_vacuum)."]}, "run_times": ["relaxations with a learned potential, and not DFT, 5 runs (110 atoms): 1 to 22 s each on one shared H100.", "search for a cluster's structures on the learned potential PET-MAD-S v1.6.0 (110 atoms): 401 s on 8 vCPUs (Intel Xeon).", "search for a cluster's structures on the learned potential PET-OMat-S v1.0.0 (110 atoms): 481 s on 8 vCPUs (Intel Xeon).", "r²SCAN+rVV10 points of a first look at a cluster, in the DFT code, 9 runs (110 atoms): 124 to 347 s each on 8 vCPUs (AMD EPYC, AMD EPYC 9755, Intel Xeon).", "r²SCAN+rVV10 points of a first look at a cluster (first steps chosen on PET-OMat-S v1.0.0, corrected to them), in the DFT code, 7 runs (110 atoms): 125 to 256 s each on 8 vCPUs (AMD EPYC, AMD EPYC 9755, Intel Xeon).", "r²SCAN+rVV10 points of a first look at a cluster (first steps chosen on PET-MAD-S v1.6.0, corrected to them), in the DFT code, 6 runs (110 atoms): 102 to 248 s each on 8 vCPUs (AMD EPYC, Intel Xeon).", "r²SCAN+rVV10 points that relax a cluster, in the DFT code (110 atoms): 74 s on 8 vCPUs (AMD EPYC).", "r²SCAN+rVV10 points that relax a cluster (first steps chosen on PET-OMat-S v1.0.0, corrected to them), in the DFT code, 3 runs (110 atoms): 182 to 276 s each on 8 vCPUs (AMD EPYC).", "r²SCAN+rVV10 points that relax a cluster, with the search for lower states, in the DFT code (110 atoms): 1,218 s on 32 vCPUs (AMD EPYC).", "r²SCAN+rVV10 points that relax a cluster, with the search for lower states (first steps chosen on PET-OMat-S v1.0.0, corrected to them), in the DFT code (110 atoms): 1,562 s on 32 vCPUs (AMD EPYC).", "RPBE points that relax a cluster, with the search for lower states, in the DFT code (110 atoms): 395 s on 32 vCPUs (AMD EPYC).", "PBEsol points that relax a cluster, with the search for lower states, in the DFT code (110 atoms): 249 s on 32 vCPUs (AMD EPYC).", "r²SCAN+rVV10 single points of a cluster lifted off its slab, with the search for lower states, in the DFT code, 2 runs (6 atoms): 164 to 345 s each on 8 vCPUs (AMD EPYC).", "RPBE points that relax a cluster, with the search for lower states (first steps chosen on PET-OMat-S v1.0.0, corrected to them), in the DFT code (110 atoms): 330 s on 32 vCPUs (AMD EPYC).", "PBEsol points that relax a cluster, with the search for lower states (first steps chosen on PET-OMat-S v1.0.0, corrected to them), in the DFT code (110 atoms): 363 s on 32 vCPUs (AMD EPYC)."]}